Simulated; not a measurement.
{"material": "Pnna SnWO₄(010) on P6₃/mmc LiNbO₂(0001)", "family": "junctions of semiconductors and insulators", "design": {"substrate": "LiNbO2", "film": "SnWO4", "fit": 1}, "method": "One abrupt interface between two stoichiometric slabs in vacuum, at 0 K, with the film strained to the substrate. Indices are on the axes of each space group's standard setting. Each crystal was relaxed beforehand in r²SCAN+rVV10 in VASP. The learned potential PET-MAD ranked its faces and endings, and with D3 chose the arrangement, and but for magnetic metals and some other magnets set the film's thinning and inner displacements and each slab's far face, which DFT holds as they are. r²SCAN+rVV10 in our DFT code (PAW, 480 eV, dipole correction) relaxed up to 6 Å on each side of the interface, and the same atoms of each slab alone, for up to three pairs of endings. The values are those of the pair with the highest work of separation less the cost of its two cuts, which is the potential's less what the bare slabs gain in DFT. Band edges are those of the unstrained bulk crystals in HSE06, plus any spin–orbit shift from r²SCAN in VASP, lined up by the atoms' potentials in each slab's middle, and followed to the interface along any field there.", "check_against_measurements": {"summary": "The valence offsets were compared with published measurements on 103 pairs, whatever face was measured, and the conduction offsets on 40, many of them derived from measured gaps. They were 0.91 and 0.93 eV off (root mean square). Half of the valence offsets were within 0.38 eV, but 19 missed by over 1 eV, and the worst by 3.9 eV. Sorted afterwards, those with a face that is said to be made neutral by a partly filled plane, or with a warning of a field, did no better than predicting no change, and those with a gap of over 6 eV were about 1.2 eV off. The work and the dipole are unchecked. About a fifth of the library was added after this comparison: most of its magnets, ordered alloys and semimetals, every crystal of over 24 atoms, and those with Pr, Nd or a noble gas.", "properties": {"valence offset": {"bar": "missed, with a mean error in a change of 0.92 eV, against a bar of 0.35 and 1.76 for predicting no change", "least_change_taken_as_resolved": "0.95 eV"}, "conduction offset": {"bar": "missed, with a mean error in a change of 0.70 eV, against a bar of 0.35 and 1.42 for predicting no change", "least_change_taken_as_resolved": "0.95 eV"}}}, "warnings": ["Nothing tests how far the two crystals would react in time, or whether this interface could be grown. Other faces, endings or oxygen contents can give very different values."], "caution": "Some of these results are doubtful; see the notes after them.", "substrate": {"formula": "LiNbO2", "space_group": "P6_3/mmc", "lattice_lengths_A": [2.896, 2.896, 10.366], "face": "(0001)", "cells_in_the_ending": 2, "outer_planes_before_relaxing": "Li, O₂ at 1.3 Å, Nb₂ at 2.6 Å", "on_the_relaxed_bare_face": "each element's outermost atom lies at a depth of 0.0 Å for Li, 0.9 Å for O and 2.2 Å for Nb", "hse06_gap_eV": 2.36, "r2scan_rvv10_gap_without_spin_orbit_coupling_eV": 1.85, "spin_orbit_coupling_included": true, "bare_ionisation_energy_eV": 1.78, "bare_electron_affinity_eV": -0.58}, "film": {"formula": "SnWO4", "space_group": "Pnna", "lattice_lengths_A": [5.564, 11.667, 4.98], "face": "(010)", "cells_in_the_ending": 1, "outer_planes_before_relaxing": "Sn, O₂ at 1.2 Å, O₂ at 2.4 Å, W₂ at 2.9 Å (the cut goes through a plane of Sn₂, and leaves it partly filled, with Sn)", "on_the_relaxed_bare_face": "each element's outermost atom lies at a depth of 0.0 Å for Sn, 0.8 Å for O and 2.4 Å for W", "note": "The lattice lengths are the unstrained crystal's, and the bare levels the strained film's.", "hse06_gap_eV": 1.78, "r2scan_rvv10_gap_without_spin_orbit_coupling_eV": 1.25, "spin_orbit_coupling_included": true, "bare_ionisation_energy_eV": 5.61, "bare_electron_affinity_eV": 3.84}, "fit": "1 cell of SnWO₄(010) on 4 of LiNbO₂(0001), with [001] along [01-10], in 29.1 Å² and 112 atoms; the film is strained by +4.1% and +0.7% in the plane and −1.1% along its normal", "values": {"valence_offset_eV": -1.57, "conduction_offset_eV": -2.15, "work_of_separation_J_per_m2": 0.99, "shortest_distance_across_A": 1.94, "interface_dipole_eV": 2.27, "alignment": "staggered (type II), with the lower conduction edge in SnWO₄ and the higher valence edge in LiNbO₂"}, "standard_errors": {"valence_offset_eV": 0.2, "conduction_offset_eV": 0.2, "interface_dipole_eV": 0.2}, "definitions": {"valence_offset_eV": "The film's valence edge less the substrate's.", "conduction_offset_eV": "The film's conduction edge less the substrate's.", "work_of_separation_J_per_m2": "The energy to part the interface into two relaxed slabs, with the film still strained.", "shortest_distance_across_A": "The shortest distance between an atom of the substrate and one of the film.", "interface_dipole_eV": "How far joining raises the film's levels against the substrate's, from where a common vacuum level puts them.", "standard_errors": "Rough allowances for tied endings, a field in a slab, charge in r²SCAN's bands or a semimetal's gap on the k-mesh. They aren't statistical, and leave out the method's own error."}, "search": ["the learned potential PET-MAD, with D3's dispersion, relaxed 32 placings, and has a work of separation of 1.22 J/m² for this one", "LiNbO₂(0001) is made neutral by a partly filled outer plane, and ends, before relaxing and in 2 cells of its face, in Li, O₂ at 1.3 Å, Nb₂ at 2.6 Å", "SnWO₄ ends, before relaxing and in one cell of its face, in Sn, O₂ at 1.2 Å, O₂ at 2.4 Å, W₂ at 2.9 Å (the cut goes through a plane of Sn₂, and leaves it partly filled, with Sn)"], "other_endings": [], "bonding": "shortest distance across 1.94 Å (O–Li, the film's atom first); contacts within 1.17 times their covalent radii and 0.7 Å of both atoms' shortest: O–Li 10.3 per nm² at 1.94–2.08 Å, Sn–O 3.4 per nm² at 2.34 Å, Sn–Li 3.4 per nm² at 2.63 Å", "structure": {"cell_A": [[-4.344, -2.508, 0.0], [2.896, -5.016, 0.0], [0.0, 0.0, 57.6]], "symbols": "Li O O Nb Nb O O Li Li O O Nb Nb O O Li Li O O Nb Nb O O Li Li O O Nb Nb O O Li Li O O Nb Nb O O Li Li O O Nb Nb O O Li Li O O Nb Nb O O Li Li O O Nb Nb O O Li Sn O O O O W W O O O O Sn Sn O O O O W W O O O O Sn Sn O O O O W W O O O O Sn Sn O O O O W W O O O O Sn", "substrate_atoms": 64, "positions_from_the_learned_potential_A": [[-2.85, -4.99, 7.09], [0.03, -1.66, 7.93], [-1.47, -4.19, 8.0], [-1.46, -0.84, 9.25], [-2.88, -3.34, 9.31], [-0.01, -1.68, 10.59], [-1.43, -4.17, 10.63], [1.45, -2.51, 11.87], [-1.44, -2.5, 11.86], [-1.45, -0.84, 13.13], [-2.9, -3.34, 13.13], [0.0, -1.67, 14.45], [-1.45, -4.18, 14.45], [-1.45, -0.84, 15.78], [-2.9, -3.34, 15.78], [1.45, -2.51, 17.04], [-1.45, -2.51, 17.04], [0.0, -1.67, 18.31], [-1.45, -4.18, 18.31], [-1.45, -0.84, 19.64], [-2.9, -3.34, 19.64], [0.0, -1.67, 20.96], [-1.45, -4.18, 20.96], [1.44, -2.51, 22.24], [-1.44, -2.5, 22.24], [-1.44, -0.84, 23.48], [-2.92, -3.35, 23.48], [-0.01, -1.67, 24.85], [-1.46, -4.16, 24.8], [1.41, -5.86, 26.07], [-2.89, -3.31, 26.08], [-2.29, -2.77, 27.89], [-4.3, -2.49, 7.09], [1.48, -4.16, 7.93], [-2.92, -1.68, 8.0], [-0.01, -3.35, 9.25], [-1.44, -5.85, 9.31], [1.44, -4.19, 10.59], [-2.88, -1.66, 10.63], [0.0, -0.01, 11.87], [0.01, -5.01, 11.86], [0.0, -3.34, 13.13], [-1.45, -5.85, 13.13], [1.45, -4.18, 14.45], [0.0, -6.69, 14.45], [0.0, -3.34, 15.78], [-1.45, -5.85, 15.78], [0.0, 0.0, 17.04], [0.0, -5.02, 17.04], [1.45, -4.18, 18.31], [0.0, -6.69, 18.31], [0.0, -3.34, 19.64], [-1.45, -5.85, 19.64], [1.45, -4.18, 20.96], [0.0, -6.69, 20.96], [-0.0, -0.01, 22.24], [-0.0, -5.01, 22.23], [-0.0, -3.33, 23.49], [-1.46, -5.84, 23.46], [1.44, -4.18, 24.8], [-0.01, -6.69, 24.78], [-0.01, -3.38, 26.1], [-1.43, -5.82, 26.09], [0.04, -5.1, 27.17], [-1.38, -2.89, 50.51], [-3.26, -2.95, 49.62], [-1.01, -4.78, 49.67], [1.46, -5.12, 48.58], [-0.3, -2.59, 48.61], [-0.2, -4.88, 48.04], [0.5, -1.04, 47.99], [-0.6, -6.53, 47.47], [-2.31, -4.21, 47.41], [-0.41, -1.0, 46.31], [0.17, -4.02, 46.39], [-1.31, -2.59, 45.16], [1.97, -4.03, 45.16], [1.04, -5.59, 43.96], [0.5, -2.56, 43.96], [-2.95, -2.7, 42.81], [-1.44, -5.17, 42.82], [0.92, -1.83, 42.27], [0.2, -5.6, 42.27], [-0.72, -1.42, 41.72], [0.68, -3.95, 41.73], [-0.23, -6.32, 40.59], [-2.57, -4.33, 40.58], [-1.65, -2.77, 39.38], [-2.04, -6.33, 39.39], [-3.47, -2.8, 38.19], [-1.12, -4.77, 38.19], [1.37, -5.2, 37.05], [-0.02, -2.66, 37.04], [-0.27, -4.77, 36.5], [0.45, -1.01, 36.5], [-0.76, -6.41, 35.96], [-2.25, -3.93, 35.95], [-0.4, -1.01, 34.82], [0.16, -4.05, 34.81], [-1.31, -2.59, 33.62], [1.97, -4.03, 33.62], [1.01, -5.57, 32.37], [0.47, -2.46, 32.35], [-3.03, -2.61, 31.08], [-1.46, -5.11, 31.16], [0.86, -1.81, 30.65], [0.19, -5.62, 30.72], [-0.8, -1.44, 30.1], [0.76, -3.93, 30.21], [-0.22, -6.11, 28.85], [-2.64, -4.36, 28.95], [2.09, -3.85, 28.32]], "relaxed_positions_A": [[-2.85, -4.99, 7.09], [0.03, -1.66, 7.93], [-1.47, -4.19, 8.0], [-1.46, -0.84, 9.25], [-2.88, -3.34, 9.31], [-0.01, -1.68, 10.59], [-1.43, -4.17, 10.63], [1.45, -2.51, 11.87], [-1.44, -2.5, 11.86], [-1.45, -0.84, 13.13], [-2.9, -3.34, 13.13], [0.0, -1.67, 14.45], [-1.45, -4.18, 14.45], [-1.45, -0.84, 15.78], [-2.9, -3.34, 15.78], [1.45, -2.51, 17.04], [-1.45, -2.51, 17.04], [0.0, -1.67, 18.31], [-1.45, -4.18, 18.31], [-1.45, -0.84, 19.64], [-2.9, -3.34, 19.64], [0.0, -1.67, 20.96], [-1.45, -4.18, 20.96], [1.44, -2.5, 22.24], [-1.44, -2.5, 22.24], [-1.44, -0.84, 23.5], [-2.91, -3.35, 23.51], [-0.01, -1.67, 24.86], [-1.46, -4.16, 24.82], [1.41, -5.86, 26.08], [-2.89, -3.31, 26.09], [-2.28, -2.78, 27.88], [-4.3, -2.49, 7.09], [1.48, -4.16, 7.93], [-2.92, -1.68, 8.0], [-0.01, -3.35, 9.25], [-1.44, -5.85, 9.31], [1.44, -4.19, 10.59], [-2.88, -1.66, 10.63], [0.0, -0.01, 11.87], [0.01, -5.01, 11.86], [0.0, -3.34, 13.13], [-1.45, -5.85, 13.13], [1.45, -4.18, 14.45], [0.0, -6.69, 14.45], [0.0, -3.34, 15.78], [-1.45, -5.85, 15.78], [0.0, 0.0, 17.04], [0.0, -5.02, 17.04], [1.45, -4.18, 18.31], [0.0, -6.69, 18.31], [0.0, -3.34, 19.64], [-1.45, -5.85, 19.64], [1.45, -4.18, 20.96], [0.0, -6.69, 20.96], [-0.01, -0.01, 22.24], [-0.01, -5.02, 22.24], [-0.01, -3.33, 23.51], [-1.46, -5.84, 23.5], [1.44, -4.18, 24.82], [-0.01, -6.69, 24.81], [-0.01, -3.38, 26.12], [-1.43, -5.82, 26.13], [0.06, -5.09, 27.19], [-1.39, -2.85, 50.42], [-3.28, -2.9, 49.54], [-1.03, -4.74, 49.58], [1.45, -5.07, 48.49], [-0.31, -2.54, 48.52], [-0.21, -4.83, 47.95], [0.48, -1.0, 47.9], [-0.61, -6.48, 47.38], [-2.32, -4.16, 47.33], [-0.42, -0.95, 46.22], [0.16, -3.98, 46.31], [-1.32, -2.54, 45.07], [1.96, -3.98, 45.07], [1.03, -5.54, 43.87], [0.49, -2.51, 43.87], [-2.96, -2.65, 42.72], [-1.46, -5.12, 42.73], [0.91, -1.79, 42.18], [0.19, -5.55, 42.18], [-0.74, -1.37, 41.63], [0.66, -3.9, 41.64], [-0.24, -6.27, 40.5], [-2.59, -4.28, 40.5], [-1.66, -2.72, 39.29], [-2.06, -6.29, 39.3], [-3.48, -2.75, 38.1], [-1.13, -4.72, 38.1], [1.35, -5.16, 36.97], [-0.03, -2.61, 36.95], [-0.28, -4.72, 36.41], [0.44, -0.96, 36.41], [-0.77, -6.37, 35.88], [-2.26, -3.89, 35.86], [-0.41, -0.97, 34.73], [0.15, -4.0, 34.73], [-1.32, -2.54, 33.53], [1.96, -3.98, 33.53], [1.01, -5.56, 32.37], [0.5, -2.48, 32.36], [-3.0, -2.62, 31.08], [-1.47, -5.15, 31.13], [0.9, -1.85, 30.63], [0.21, -5.65, 30.68], [-0.77, -1.38, 30.11], [0.66, -3.91, 30.19], [-0.2, -6.14, 28.83], [-2.63, -4.38, 28.92], [2.11, -3.86, 28.27]], "largest_force_eV_per_A": 0.053}, "notes_on_the_results": {"warnings": ["Alone, the slab of LiNbO₂ has states deep in its gap, as a face that isn't fully reconstructed does. Its bare levels, the dipole and the work may therefore be far from a real surface's, and so may the line-up where the crystals hardly bond.", "SnWO₄'s bare levels, and so the dipole, are those of its partly filled plane, and may be far from a real surface's. So may the line-up, where the crystals hardly bond.", "In r²SCAN's narrower gaps the two crystals' bands overlap, so charge that passes between them may make the offsets too small.", "The crystals have begun to react or mix, and the values include that. These atoms have lost at least half of their shortest bonds to their own crystal, and are bonded to the other: 1 Li of LiNbO₂ (from O to O)."]}, "run_times": ["structure search with the learned potential PET-MAD and D3 (112 atoms): 209 s on 16 vCPUs (AMD EPYC).", "r²SCAN+rVV10 potentials and edges of a bulk crystal in our DFT code, 2 runs (8 to 24 atoms): 8 to 9 s each on 16 vCPUs (AMD EPYC).", "HSE06 band edges of a bulk crystal in our DFT code (8 atoms): 5 s on 16 vCPUs (AMD EPYC).", "HSE06 band edges of a bulk crystal in our DFT code (24 atoms): 11 s on 60 vCPUs (AMD EPYC).", "r²SCAN+rVV10 relaxation of a slab in our DFT code, 2 runs (48 to 112 atoms): 117 to 398 s each on 16 vCPUs (Intel Xeon).", "r²SCAN+rVV10 single point of a slab in our DFT code, 2 runs (48 to 112 atoms): 30 to 112 s each on 16 vCPUs (Intel Xeon).", "r²SCAN+rVV10 relaxation of a slab in our DFT code (64 atoms): 149 s on 16 vCPUs (Intel Xeon).", "r²SCAN+rVV10 single point of a slab in our DFT code (64 atoms): 38 s on 16 vCPUs (AMD EPYC)."]}